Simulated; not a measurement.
{"property": "binding of a point defect to a dislocation", "host": "Ta", "host_structure": "bcc", "dislocation": "1/2⟨111⟩ 71° mixed dislocation", "burgers_vector": "1/2⟨111⟩, 2.84 Å long", "line": "⟨111⟩", "glide_plane": "{110}", "defect": "Si in place of Ta", "series": ["Substitutes for Ta, and its vacancy, at the 1/2⟨111⟩ 71° mixed dislocation in Ta, by defect", "Si in place of Ta at the dislocations of Ta, by dislocation", "Substitutional Si at the 1/2⟨111⟩ 71° mixed dislocation in bcc elements, by host"], "definition": "The defect's energy in the perfect crystal less that at its best place found at the core, each over the same cell without it, so that a positive value means attraction. The defect is defined by the atoms added and removed, and may take any shape.", "cell": "A periodic cell of 414 atoms, 8.5 Å long along the line, has two straight dislocations of opposite sign. Each lies 19 Å from the nearest other, and the cell was strained to cancel its mean normal stresses across the line, which leaves shear stresses of up to 0.2 GPa. One dislocation takes the defect.", "method": "Plane-wave PAW DFT in our DFT code, at 0 K, with no vibrations or spin–orbit coupling. Every run has a cutoff of 330 eV (the middle of its fade, and below the program's default for many elements), with our DFT code's larger frozen core for Ta, and Gaussian smearing of 0.25 eV. PBEsol relaxed the structures, at its own lattice. The values in r²SCAN and RPBE are single points on those, scaled to each one's own volume. Each supercell's energy follows our DFT code's search for lower electronic states, magnetic ones included. The reference is a perfect supercell of 216 atoms with the same length along the line. Forces are under 0.02 eV/Å, with the atoms over 11 Å across the line from the defect held, on a 1×1×2 k-mesh that is shifted by a quarter step. Half-shifted meshes of 2×2×7 and 3×3×7 in the two cells, run from the same moments with no new search, change PBEsol's binding by -0.02 eV, which is added to each method's value. They also decide between places within 0.08 eV.", "search": "At the core the learned potential PET-MAD made 33 relaxations, from unlike sites and from random leaps. DFT relaxed 4 structures: the lowest of those and some sites picked for their strain or bonding. The perfect crystal was searched likewise, with 1 in DFT.", "known_errors": "This kind of calculation narrowly missed its check against measurements. r²SCAN gave 9 of 13 bindings within a factor of 1.5 (median error 18%), while H in Al, N in Fe, O in Ta and Ag in Al were 36 to 70% too weak. Differences between like cases had 13 of 16 signs right, but a median error of 53%, where 50% was allowed. That covers only the hosts Al, Fe, Ni, Cu, Ag, Ta and W. In a test with embedded-atom potentials, this cell bound a vacancy 14% more strongly in W and 15% more strongly in Fe than a cell over twice as wide. In 5 DFT repeats, a line at least half as long again changed the binding by 0.015 eV (3%) on average. In 11 random cases, a search twice as wide and from another seed changed none by over 0.03 eV (3%). On nine bindings in Al, Cu, Mo and W, eight of them in smaller cells, r²SCAN in VASP differed by 0.012 eV (2%) on average, and by at most 0.035 eV (9%). On 27 in Al, Nb and Ta it differed by 0.029 eV (4%) on average, and most for Fe, whose moments differed too: by 0.12 eV (14%) in Ta, and by 0.23 eV in Nb, where our DFT code found no binding. In 58 tests of r²SCAN, PBEsol and RPBE on small cells, these settings gave forces within 0.5% of those at 600 eV with the default cores.", "binding_energy_eV": {"PBEsol": 1.14, "r²SCAN": 1.22, "RPBE": 1.16}, "agreement": "All find attraction. They span 0.08 eV, or 7% of their mean size.", "second_code": {"about": "r²SCAN single points on the same structures and k-points, in VASP at 520 eV with its own PAW files and from the same starting moments, without the finer meshes' correction.", "binding_eV": {"VASP": 1.25, "our DFT code": 1.24}}, "by_place": {"about": "PBEsol's binding at each unlike place that it relaxed, on the relaxations' mesh, plus the finer meshes' change of the best place's binding. So the other rows can be 0.1 eV off.", "columns": ["x from the core's middle (Å)", "y", "the clean site's volume (% over the crystal's)", "nearest atoms", "binding (eV)"], "rows": [[-1.2, -0.7, -4.4, "11 Ta at 2.54–3.11 Å", 1.14], [1.3, -0.7, -4.3, "11 Ta at 2.54–3.10 Å", 1.14], [-2.6, -12.3, -0.2, "14 Ta at 2.80–3.30 Å", 0.03, "between the dislocations"], [-2.0, 1.9, 9.8, "10 Ta at 2.68–3.04 Å", -0.05]]}, "structures_in_PBEsol": {"about": "Of the main states. Atoms are given in Å from the guest, with z along the line, and at the core y normal to {110}. The crystal's nearest neighbours are 2.84 Å apart. A Löwdin charge depends on its basis, and suits only a comparison of the two places.", "clean_core": {"atoms_unlike_the_crystal's_by_common_neighbour_analysis_in_2.84_ang_of_line": {"other": 4}}, "at_the_core": {"ang_from_the_core's_middle": 1.4, "side": "the extra half-plane's (compressed)", "clean_site's_Voronoi_volume_percent_over_the_crystal's": -4.4, "nearest_atoms": "11 Ta at 2.54–3.11 Å", "ang_off_its_site": 0.12, "host_atoms_that_moved_over_0.3_bonds": 0, "Lowdin_charge_e": -0.26, "moment_added_to_the_cell_muB": 0.0, "atoms": ["Si 0.00 0.00 0.00", "Ta -2.37 0.31 -0.85", "Ta 2.31 0.18 1.08", "Ta 1.23 -2.28 -0.85", "Ta -1.30 -2.19 1.06", "Ta -0.01 0.09 -2.78", "Ta 0.07 0.09 2.80", "Ta -0.21 2.49 1.35", "Ta 2.31 0.17 -1.69", "Ta -0.19 2.50 -1.43", "Ta -2.36 0.30 1.95", "Ta -1.31 -2.20 -1.76", "Ta 1.26 -2.31 1.98", "Ta 2.90 2.63 -0.22", "Ta -3.19 2.71 0.33"]}, "in_the_perfect_crystal": {"nearest_atoms": "14 Ta at 2.82–3.28 Å", "ang_off_its_site": 0.0, "host_atoms_that_moved_over_0.3_bonds": 0, "Lowdin_charge_e": -0.32, "moment_added_to_the_cell_muB": 0.0, "atoms": ["Si 0.00 0.00 0.00", "Ta 0.00 0.00 2.82", "Ta 0.00 0.00 -2.82", "Ta -1.33 2.30 0.94", "Ta 1.34 -2.30 -0.95", "Ta -2.66 0.01 -0.95", "Ta 2.66 0.00 0.94", "Ta -1.34 -2.31 0.95", "Ta 1.34 2.31 -0.95", "Ta -1.33 -2.30 -1.89", "Ta 1.33 2.31 1.88", "Ta 1.33 -2.31 1.89", "Ta -2.67 0.00 1.89", "Ta -1.33 2.31 -1.89", "Ta 2.67 0.00 -1.90"]}}, "run_times": ["PBEsol relaxation of the host alone in the dipole's cell, with a search for lower electronic states, in our DFT code (414 atoms): 94 s on one H200.", "a search of a defect's sites and shapes, with the learned potential PET-MAD, 2 runs (216 to 414 atoms): 91 to 110 s each on 16 vCPUs (AMD EPYC).", "PBEsol relaxation of the defect in the dipole's cell, with a search for lower electronic states, in our DFT code, 4 runs (414 atoms): 84 to 100 s each on one H100.", "PBEsol single point of the host alone in the dipole's cell, on a finer mesh, in our DFT code (414 atoms): 33 s on one H200.", "PBEsol single point of the defect in the dipole's cell, on a finer mesh, in our DFT code, 2 runs (414 atoms): 31 to 35 s each on one H100.", "r²SCAN single point of the defect in the dipole's cell, with a search for lower electronic states, in our DFT code (414 atoms): 121 s on one H100.", "r²SCAN single point of the host alone in the dipole's cell, with a search for lower electronic states, in our DFT code (414 atoms): 128 s on one H100.", "RPBE single point of the defect in the dipole's cell, with a search for lower electronic states, in our DFT code (414 atoms): 73 s on one H100.", "RPBE single point of the host alone in the dipole's cell, with a search for lower electronic states, in our DFT code (414 atoms): 69 s on one H200.", "PBEsol relaxation of the host alone in the perfect supercell, with a search for lower electronic states, in our DFT code (216 atoms): 680 s on 16 vCPUs (AMD EPYC).", "PBEsol relaxation of the defect in the perfect supercell, with a search for lower electronic states, in our DFT code (216 atoms): 29 s on one H100.", "PBEsol single point of the host alone in the perfect supercell, on a finer mesh, in our DFT code (216 atoms): 20 s on one H200.", "PBEsol single point of the defect in the perfect supercell, on a finer mesh, in our DFT code (216 atoms): 19 s on one H100.", "r²SCAN single point of the defect in the perfect supercell, with a search for lower electronic states, in our DFT code (216 atoms): 43 s on one H100.", "r²SCAN single point of the host alone in the perfect supercell, with a search for lower electronic states, in our DFT code (216 atoms): 1,587 s on 16 vCPUs (AMD EPYC).", "RPBE single point of the defect in the perfect supercell, with a search for lower electronic states, in our DFT code (216 atoms): 24 s on one H100.", "RPBE single point of the host alone in the perfect supercell, with a search for lower electronic states, in our DFT code (216 atoms): 688 s on 16 vCPUs (AMD EPYC)."]}